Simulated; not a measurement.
{"material": "Pnma Mg₂SiO₄(010) on R-3c AlF₃(01-12)", "family": "junctions of semiconductors and insulators", "design": {"substrate": "AlF3", "film": "Mg2SiO4", "fit": 1}, "method": "One abrupt interface between two stoichiometric slabs in vacuum, at 0 K, with the film strained to the substrate. Indices are on the axes of each space group's standard setting. Each crystal was relaxed beforehand in r²SCAN+rVV10 in VASP. The learned potential PET-MAD ranked its faces and endings, and with D3 chose the arrangement, and but for magnetic metals and some other magnets set the film's thinning and inner displacements and each slab's far face, which DFT holds as they are. r²SCAN+rVV10 in our DFT code (PAW, 480 eV, dipole correction) relaxed up to 6 Å on each side of the interface, and the same atoms of each slab alone, for up to three pairs of endings. The values are those of the pair with the highest work of separation less the cost of its two cuts, which is the potential's less what the bare slabs gain in DFT. Band edges are those of the unstrained bulk crystals in HSE06, plus any spin–orbit shift from r²SCAN in VASP, lined up by the atoms' potentials in each slab's middle, and followed to the interface along any field there.", "check_against_measurements": {"summary": "The valence offsets were compared with published measurements on 103 pairs, whatever face was measured, and the conduction offsets on 40, many of them derived from measured gaps. They were 0.91 and 0.93 eV off (root mean square). Half of the valence offsets were within 0.38 eV, but 19 missed by over 1 eV, and the worst by 3.9 eV. Sorted afterwards, those with a face that is said to be made neutral by a partly filled plane, or with a warning of a field, did no better than predicting no change, and those with a gap of over 6 eV were about 1.2 eV off. The work and the dipole are unchecked. About a fifth of the library was added after this comparison: most of its magnets, ordered alloys and semimetals, every crystal of over 24 atoms, and those with Pr, Nd or a noble gas.", "properties": {"valence offset": {"bar": "missed, with a mean error in a change of 0.92 eV, against a bar of 0.35 and 1.76 for predicting no change", "least_change_taken_as_resolved": "0.95 eV"}, "conduction offset": {"bar": "missed, with a mean error in a change of 0.70 eV, against a bar of 0.35 and 1.42 for predicting no change", "least_change_taken_as_resolved": "0.95 eV"}}}, "known_limit": "Our DFT code often warns that a k-mesh, which is shifted off Γ, lacks the crystal's symmetry. For 107 bulk crystals with that warning, the HSE06 gaps were within 0.1 eV of VASP's. Its effect on the slabs is untested.", "warnings": ["Only those faces of Mg₂SiO₄ that have small cells were tried, so it may have one of lower energy.", "Nothing tests how far the two crystals would react in time, or whether this interface could be grown. Other faces, endings or oxygen contents can give very different values."], "caution": "Some of these results are doubtful; see the notes after them.", "substrate": {"formula": "AlF3", "space_group": "R-3c", "lattice_lengths_A": [4.795, 4.795, 12.48], "face": "(01-12)", "cells_in_the_ending": 1, "outer_planes_before_relaxing": "F, F₂ at 1.4 Å, Al₂ at 1.7 Å, F₂ at 2.1 Å (the cut goes through a plane of F₂, and leaves it partly filled, with F)", "on_the_relaxed_bare_face": "each element's outermost atom lies at a depth of 0.0 Å for F and 1.6 Å for Al", "hse06_gap_eV": 10.75, "r2scan_rvv10_gap_without_spin_orbit_coupling_eV": 9.22, "spin_orbit_coupling_included": false, "bare_ionisation_energy_eV": 13.55, "bare_electron_affinity_eV": 2.8}, "film": {"formula": "Mg2SiO4", "space_group": "Pnma", "lattice_lengths_A": [10.116, 5.941, 4.739], "face": "(010)", "cells_in_the_ending": 1, "outer_planes_before_relaxing": "MgO₂, Mg₂Si₂O₄ at 1.5 Å, Mg₂O₂ at 2.9 Å (the cut goes through a plane of Mg₂O₄, and leaves it partly filled, with MgO₂)", "on_the_relaxed_bare_face": "each element's outermost atom lies at a depth of 0.0 Å for O, 0.2 Å for Mg and 1.3 Å for Si", "note": "The lattice lengths are the unstrained crystal's, and the bare levels the strained film's.", "hse06_gap_eV": 6.78, "r2scan_rvv10_gap_without_spin_orbit_coupling_eV": 5.67, "spin_orbit_coupling_included": false, "bare_ionisation_energy_eV": 7.75, "bare_electron_affinity_eV": 0.97}, "fit": "1 cell of Mg₂SiO₄(010) on 2 of AlF₃(01-12), with [001] along [2-1-10], in 47.9 Å² and 194 atoms; the film is strained by +1.2% and −1.2% in the plane and +0.1% along its normal", "values": {"valence_offset_eV": 3.22, "conduction_offset_eV": -0.75, "work_of_separation_J_per_m2": 2.17, "shortest_distance_across_A": 1.81, "interface_dipole_eV": -2.58, "alignment": "straddling (type I), with the lower conduction edge in Mg₂SiO₄ and the higher valence edge in Mg₂SiO₄"}, "standard_errors": {}, "definitions": {"valence_offset_eV": "The film's valence edge less the substrate's.", "conduction_offset_eV": "The film's conduction edge less the substrate's.", "work_of_separation_J_per_m2": "The energy to part the interface into two relaxed slabs, with the film still strained.", "shortest_distance_across_A": "The shortest distance between an atom of the substrate and one of the film.", "interface_dipole_eV": "How far joining raises the film's levels against the substrate's, from where a common vacuum level puts them."}, "search": ["the learned potential PET-MAD, with D3's dispersion, relaxed 32 placings, and has a work of separation of 2.20 J/m² for this one", "AlF₃ ends, before relaxing and in one cell of its face, in F, F₂ at 1.4 Å, Al₂ at 1.7 Å, F₂ at 2.1 Å (the cut goes through a plane of F₂, and leaves it partly filled, with F)", "Mg₂SiO₄ ends, before relaxing and in one cell of its face, in MgO₂, Mg₂Si₂O₄ at 1.5 Å, Mg₂O₂ at 2.9 Å (the cut goes through a plane of Mg₂O₄, and leaves it partly filled, with MgO₂)"], "other_endings": [], "bonding": "shortest distance across 1.81 Å (O–Al, the film's atom first); contacts within 1.17 times their covalent radii and 0.7 Å of both atoms' shortest: O–Al 4.2 per nm² at 1.81–1.82 Å, Mg–F 8.3 per nm² at 1.93–2.15 Å", "structure": {"cell_A": [[4.795, 0.0, 0.0], [0.0, 9.994, 0.0], [0.0, 0.0, 56.0]], "symbols": "F F F Al Al F F F F F F Al Al F F F F F F Al Al F F F F F F Al Al F F F F F F Al Al F F F F F F Al Al F F F F F F Al Al F F F F F F Al Al F F F F F F Al Al F F F F F F Al Al F F F F F F Al Al F F F F F F Al Al F F F Mg O O Mg Mg Si Si O O O O O O Mg Mg O O Mg Mg Si Si O O O O O O Mg Mg O O Mg Mg Si Si O O O O O O Mg Mg O O Mg Mg Si Si O O O O O O Mg Mg O O Mg Mg Si Si O O O O O O Mg Mg O O Mg Mg Si Si O O O O O O Mg Mg O O Mg Mg Si Si O O O O O O Mg", "substrate_atoms": 96, "positions_from_the_learned_potential_A": [[4.31, 1.12, 7.23], [1.52, 2.05, 8.62], [1.11, 4.5, 8.56], [0.03, 0.99, 8.82], [2.39, 3.46, 9.17], [3.43, 4.88, 9.28], [3.85, 2.48, 9.33], [1.85, 3.39, 10.81], [0.47, 0.88, 10.67], [3.83, 4.3, 12.11], [3.35, 1.81, 12.11], [2.4, 3.29, 12.51], [0.01, 0.79, 12.43], [0.96, 2.27, 12.83], [1.44, 4.77, 12.83], [4.31, 0.69, 14.21], [2.88, 3.19, 14.21], [1.44, 1.61, 15.59], [0.96, 4.11, 15.59], [4.8, 0.59, 15.93], [2.4, 3.09, 15.93], [3.35, 4.57, 16.28], [3.84, 2.07, 16.28], [1.91, 2.99, 17.66], [0.48, 0.49, 17.66], [3.84, 3.91, 19.04], [3.35, 1.41, 19.04], [2.4, 2.89, 19.39], [4.8, 0.4, 19.39], [0.96, 1.88, 19.74], [1.44, 4.38, 19.74], [4.31, 0.3, 21.12], [2.88, 2.8, 21.12], [1.44, 1.21, 22.58], [0.93, 3.7, 22.54], [4.77, 0.2, 22.84], [2.39, 2.71, 22.87], [3.31, 4.21, 23.18], [3.84, 1.69, 23.22], [1.99, 2.7, 24.65], [0.37, 0.03, 24.6], [3.79, 3.49, 26.38], [3.15, 0.97, 25.97], [2.29, 2.5, 26.45], [4.63, 0.09, 26.31], [0.74, 1.58, 26.47], [1.42, 4.03, 26.74], [2.37, 2.03, 28.17], [4.31, 6.12, 7.23], [1.52, 7.04, 8.62], [1.11, 9.5, 8.56], [0.03, 5.98, 8.82], [2.39, 8.46, 9.17], [3.43, 9.88, 9.28], [3.85, 7.48, 9.33], [1.85, 8.39, 10.81], [0.47, 5.88, 10.67], [3.83, 9.3, 12.11], [3.35, 6.81, 12.11], [2.4, 8.29, 12.51], [0.01, 5.79, 12.43], [0.96, 7.27, 12.83], [1.44, 9.77, 12.83], [4.31, 5.69, 14.21], [2.88, 8.19, 14.21], [1.44, 6.61, 15.59], [0.96, 9.11, 15.59], [4.8, 5.59, 15.93], [2.4, 8.09, 15.93], [3.35, 9.57, 16.28], [3.84, 7.07, 16.28], [1.91, 7.99, 17.66], [0.48, 5.49, 17.66], [3.84, 8.91, 19.04], [3.35, 6.41, 19.04], [2.4, 7.89, 19.39], [4.8, 5.39, 19.39], [0.96, 6.87, 19.74], [1.44, 9.37, 19.74], [4.31, 5.29, 21.12], [2.88, 7.79, 21.12], [1.43, 6.19, 22.55], [0.93, 8.7, 22.48], [4.78, 5.18, 22.89], [2.39, 7.7, 22.8], [3.32, 9.19, 23.18], [3.83, 6.69, 23.23], [1.9, 7.65, 24.51], [0.36, 5.02, 24.67], [3.81, 8.47, 26.06], [3.26, 5.92, 25.98], [2.39, 7.42, 26.16], [4.74, 5.01, 26.5], [0.81, 6.65, 26.45], [1.43, 9.01, 26.61], [2.53, 7.26, 27.98], [0.65, 8.02, 48.63], [0.41, 5.98, 48.48], [4.43, 9.88, 48.77], [3.45, 6.21, 47.04], [0.83, 1.35, 47.38], [0.8, 4.69, 47.51], [3.6, 9.48, 47.44], [4.22, 7.99, 47.14], [0.17, 3.18, 47.67], [2.4, 4.62, 47.38], [1.97, 9.39, 47.51], [4.31, 0.32, 46.2], [4.78, 5.12, 46.08], [3.47, 3.49, 46.14], [0.89, 8.65, 45.85], [2.21, 6.96, 45.66], [2.02, 1.91, 45.76], [3.39, 0.87, 44.42], [0.93, 5.78, 44.44], [1.33, 2.67, 44.46], [2.98, 7.68, 44.41], [2.26, 9.17, 44.43], [2.08, 4.12, 44.44], [4.51, 2.65, 44.47], [4.59, 7.71, 44.4], [2.02, 1.97, 43.13], [2.28, 6.96, 43.13], [0.95, 8.59, 42.94], [3.35, 3.6, 42.94], [4.67, 5.23, 42.76], [4.42, 0.23, 42.76], [3.3, 6.36, 41.45], [0.99, 1.36, 41.45], [0.6, 4.54, 41.45], [3.69, 9.54, 41.45], [4.42, 8.05, 41.45], [4.67, 3.05, 41.45], [2.22, 4.51, 41.45], [2.07, 9.51, 41.45], [4.42, 0.23, 40.15], [4.67, 5.23, 40.15], [3.35, 3.6, 39.97], [0.95, 8.59, 39.97], [2.27, 6.96, 39.78], [2.02, 1.96, 39.78], [3.39, 0.83, 38.48], [0.91, 5.83, 38.48], [1.3, 2.65, 38.48], [3.0, 7.65, 38.48], [2.27, 9.14, 38.48], [2.02, 4.14, 38.48], [4.47, 2.68, 38.48], [4.62, 7.68, 38.48], [2.02, 1.97, 37.18], [2.28, 6.96, 37.18], [0.95, 8.59, 36.99], [3.35, 3.6, 36.99], [4.67, 5.23, 36.81], [4.42, 0.23, 36.81], [3.3, 6.36, 35.5], [0.99, 1.36, 35.5], [0.6, 4.54, 35.5], [3.69, 9.54, 35.5], [4.42, 8.05, 35.5], [4.67, 3.05, 35.5], [2.22, 4.51, 35.5], [2.07, 9.51, 35.5], [4.42, 0.23, 34.2], [4.67, 5.23, 34.2], [3.35, 3.6, 34.02], [0.95, 8.59, 34.02], [2.27, 6.96, 33.83], [2.02, 1.96, 33.83], [3.4, 0.87, 32.52], [0.88, 5.79, 32.46], [1.3, 2.66, 32.52], [2.98, 7.67, 32.54], [2.28, 9.17, 32.55], [2.03, 4.14, 32.51], [4.48, 2.66, 32.53], [4.6, 7.7, 32.55], [2.05, 1.91, 31.26], [2.23, 7.0, 31.25], [0.93, 8.65, 31.12], [3.31, 3.53, 30.87], [4.61, 5.19, 30.84], [4.42, 0.27, 30.75], [3.31, 6.23, 29.69], [1.08, 1.41, 29.57], [0.57, 4.5, 29.51], [3.69, 9.47, 29.52], [4.38, 7.97, 29.69], [4.78, 2.99, 29.55], [2.15, 4.63, 29.6], [2.07, 9.47, 29.52], [4.44, 9.94, 28.14], [4.65, 5.35, 28.29], [0.93, 8.27, 28.34]], "relaxed_positions_A": [[4.31, 1.12, 7.23], [1.52, 2.05, 8.62], [1.11, 4.5, 8.56], [0.03, 0.99, 8.82], [2.39, 3.46, 9.17], [3.43, 4.88, 9.28], [3.85, 2.48, 9.33], [1.85, 3.39, 10.81], [0.47, 0.88, 10.67], [3.83, 4.3, 12.11], [3.35, 1.81, 12.11], [2.4, 3.29, 12.51], [0.01, 0.79, 12.43], [0.96, 2.27, 12.83], [1.44, 4.77, 12.83], [4.31, 0.69, 14.21], [2.88, 3.19, 14.21], [1.44, 1.61, 15.59], [0.96, 4.11, 15.59], [4.8, 0.59, 15.93], [2.4, 3.09, 15.93], [3.35, 4.57, 16.28], [3.84, 2.07, 16.28], [1.91, 2.99, 17.66], [0.48, 0.49, 17.66], [3.84, 3.91, 19.04], [3.35, 1.41, 19.04], [2.4, 2.89, 19.39], [4.8, 0.4, 19.39], [0.96, 1.88, 19.74], [1.44, 4.38, 19.74], [4.31, 0.3, 21.12], [2.88, 2.8, 21.12], [1.44, 1.21, 22.58], [0.93, 3.7, 22.52], [4.77, 0.2, 22.85], [2.38, 2.71, 22.88], [3.31, 4.21, 23.16], [3.82, 1.68, 23.2], [2.0, 2.7, 24.64], [0.36, 0.03, 24.6], [3.78, 3.5, 26.38], [3.16, 0.99, 25.97], [2.29, 2.51, 26.46], [4.63, 0.1, 26.33], [0.74, 1.59, 26.45], [1.41, 4.04, 26.72], [2.36, 2.04, 28.16], [4.31, 6.12, 7.23], [1.52, 7.04, 8.62], [1.11, 9.5, 8.56], [0.03, 5.98, 8.82], [2.39, 8.46, 9.17], [3.43, 9.88, 9.28], [3.85, 7.48, 9.33], [1.85, 8.39, 10.81], [0.47, 5.88, 10.67], [3.83, 9.3, 12.11], [3.35, 6.81, 12.11], [2.4, 8.29, 12.51], [0.01, 5.79, 12.43], [0.96, 7.27, 12.83], [1.44, 9.77, 12.83], [4.31, 5.69, 14.21], [2.88, 8.19, 14.21], [1.44, 6.61, 15.59], [0.96, 9.11, 15.59], [4.8, 5.59, 15.93], [2.4, 8.09, 15.93], [3.35, 9.57, 16.28], [3.84, 7.07, 16.28], [1.91, 7.99, 17.66], [0.48, 5.49, 17.66], [3.84, 8.91, 19.04], [3.35, 6.41, 19.04], [2.4, 7.89, 19.39], [4.8, 5.39, 19.39], [0.96, 6.87, 19.74], [1.44, 9.37, 19.74], [4.31, 5.29, 21.12], [2.88, 7.79, 21.12], [1.43, 6.2, 22.54], [0.94, 8.71, 22.47], [4.78, 5.18, 22.9], [2.39, 7.7, 22.8], [3.31, 9.19, 23.16], [3.84, 6.7, 23.22], [1.92, 7.65, 24.51], [0.36, 5.0, 24.66], [3.8, 8.49, 26.06], [3.25, 5.93, 25.98], [2.38, 7.43, 26.17], [4.74, 5.02, 26.52], [0.82, 6.64, 26.41], [1.42, 9.01, 26.61], [2.52, 7.26, 27.98], [0.65, 8.05, 48.65], [0.41, 6.01, 48.5], [4.42, 9.91, 48.79], [3.45, 6.25, 47.07], [0.83, 1.38, 47.41], [0.8, 4.72, 47.54], [3.6, 9.51, 47.47], [4.22, 8.02, 47.16], [0.17, 3.21, 47.7], [2.4, 4.65, 47.4], [1.97, 9.42, 47.54], [4.31, 0.35, 46.22], [4.78, 5.15, 46.11], [3.47, 3.53, 46.16], [0.89, 8.68, 45.88], [2.21, 7.0, 45.69], [2.02, 1.94, 45.78], [3.39, 0.9, 44.45], [0.93, 5.81, 44.46], [1.33, 2.7, 44.49], [2.98, 7.71, 44.43], [2.26, 9.2, 44.45], [2.08, 4.16, 44.47], [4.5, 2.68, 44.5], [4.59, 7.74, 44.42], [2.02, 2.0, 43.15], [2.28, 6.99, 43.15], [0.95, 8.63, 42.97], [3.35, 3.63, 42.97], [4.67, 5.26, 42.78], [4.42, 0.26, 42.78], [3.3, 6.39, 41.48], [0.99, 1.39, 41.48], [0.6, 4.57, 41.48], [3.69, 9.57, 41.48], [4.42, 8.08, 41.48], [4.67, 3.08, 41.48], [2.22, 4.54, 41.48], [2.07, 9.54, 41.48], [4.42, 0.26, 40.18], [4.67, 5.26, 40.18], [3.35, 3.63, 39.99], [0.95, 8.62, 39.99], [2.27, 6.99, 39.81], [2.02, 2.0, 39.8], [3.39, 0.86, 38.5], [0.9, 5.86, 38.5], [1.3, 2.69, 38.5], [3.0, 7.68, 38.5], [2.27, 9.17, 38.5], [2.02, 4.17, 38.5], [4.47, 2.71, 38.5], [4.62, 7.71, 38.5], [2.02, 2.0, 37.2], [2.28, 6.99, 37.2], [0.95, 8.63, 37.02], [3.35, 3.63, 37.02], [4.67, 5.26, 36.83], [4.42, 0.26, 36.83], [3.3, 6.39, 35.53], [0.99, 1.39, 35.53], [0.6, 4.57, 35.53], [3.69, 9.57, 35.53], [4.42, 8.08, 35.53], [4.67, 3.08, 35.53], [2.22, 4.54, 35.53], [2.07, 9.54, 35.53], [4.42, 0.26, 34.23], [4.67, 5.26, 34.23], [3.35, 3.63, 34.04], [0.95, 8.62, 34.04], [2.27, 6.99, 33.86], [2.02, 2.0, 33.86], [3.4, 0.9, 32.56], [0.88, 5.82, 32.5], [1.31, 2.69, 32.55], [2.98, 7.69, 32.57], [2.28, 9.2, 32.56], [2.03, 4.17, 32.52], [4.48, 2.69, 32.53], [4.6, 7.73, 32.56], [2.05, 1.93, 31.28], [2.23, 7.03, 31.26], [0.92, 8.68, 31.15], [3.32, 3.55, 30.89], [4.62, 5.22, 30.85], [4.42, 0.3, 30.75], [3.31, 6.25, 29.71], [1.08, 1.44, 29.61], [0.57, 4.53, 29.53], [3.69, 9.5, 29.54], [4.38, 8.0, 29.7], [4.78, 3.02, 29.55], [2.16, 4.65, 29.6], [2.07, 9.5, 29.53], [4.43, 9.96, 28.14], [4.66, 5.38, 28.29], [0.94, 8.31, 28.36]], "largest_force_eV_per_A": 0.124}, "notes_on_the_results": {"warnings": ["AlF₃'s bare levels, and so the dipole, are those of its partly filled plane, and may be far from a real surface's. So may the line-up, where the crystals hardly bond.", "Mg₂SiO₄'s bare levels, and so the dipole, are those of its partly filled plane, and may be far from a real surface's. So may the line-up, where the crystals hardly bond."]}, "run_times": ["structure search with the learned potential PET-MAD and D3 (194 atoms): 594 s on 16 vCPUs (AMD EPYC).", "r²SCAN+rVV10 potentials and edges of a bulk crystal in our DFT code, 2 runs (8 to 28 atoms): 7 to 9 s each on 16 vCPUs (AMD EPYC, Intel Xeon).", "HSE06 band edges of a bulk crystal in our DFT code, 2 runs (8 to 28 atoms): 10 to 14 s each on 16 vCPUs (Intel Xeon).", "r²SCAN+rVV10 relaxation of a slab in our DFT code, 3 runs (96 to 194 atoms): 80 to 1,027 s each on 16 vCPUs (Intel Xeon).", "r²SCAN+rVV10 single point of a slab in our DFT code, 3 runs (96 to 194 atoms): 70 to 250 s each on 16 vCPUs (Intel Xeon)."]}